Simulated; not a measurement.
{"formula": "FrMnAs", "space_group": "P4/nmm", "property": "magnetic ground state among collinear orders", "method": {"name": "r²SCAN+rVV10", "program": "dft", "known_error": "On insulators without a U in our tests, it told rightly whether a magnet has a net moment or is an antiferromagnet in 124 of 135, missed measured ordered moments by 0.4 μB on average, and gave an order to 9 of 22 that really have none."}, "notes": ["The moments are spins alone, and a site's is that within a sphere whose radius is about 0.4 of its atom's shortest bond.", "The values with spin–orbit coupling rest on a further run, with no atom moved and the spins started along c. All the others leave it out.", "Nearly all the compounds of Fr from which the hull is built are copies of like elements' compounds, so a missing competing phase is likelier than usual.", "Without a U, the gap in r²SCAN+rVV10 of a compound with moments on an open d shell can be several times too narrow."], "caution": "Some of these results are doubtful; see the notes after them.", "structure": {"origin_choice": 2, "cell": {"a": 4.384, "c": 9.297}, "sites": [["Fr", "2c", 0.25, 0.25, 0.3459], ["Mn", "2a", 0.75, 0.25, 0], ["As", "2c", 0.25, 0.25, 0.8506]], "relaxed_in": "r²SCAN+rVV10", "starting_structure": "a guess, made by putting other elements into another crystal's structure, with its cell estimated from like compounds, by learned potentials and a fit to DFT's volumes"}, "values": {"magnetic_order": "antiferromagnetic", "kind_of_order_is_decided_in_this_method": true, "net_moment_μB_per_formula_unit": 0.0, "site_moments_μB": {"Mn": [4.08, -4.08]}, "with_spin_orbit": {"sizes_of_spin_moments_μB": {"Mn": 4.07}}, "without_it_on_the_same_k_points": {"sizes_of_spin_moments_μB": {"Mn": 4.08}}, "list_of_orders": [{"order": "the ground state's order (spins opposed in all of the Mn–Mn pairs at 3.20 Å, none at 4.53 Å and all at 9.04 Å)", "energy_meV_per_magnetic_atom": -305}, {"order": "spins opposed in all of the Mn–Mn pairs at 3.20 Å, none at 4.53 Å and none at 9.04 Å", "energy_meV_per_magnetic_atom": -303}, {"order": "spins opposed in half of the Mn–Mn pairs at 3.20 Å, all at 4.53 Å and all at 9.04 Å", "energy_meV_per_magnetic_atom": -225}, {"order": "spins opposed in half of the Mn–Mn pairs at 3.20 Å, all at 4.53 Å and none at 9.04 Å", "energy_meV_per_magnetic_atom": -224}, {"order": "parallel spins", "energy_meV_per_magnetic_atom": 0}]}, "ground_state": {"method": "r²SCAN+rVV10", "program": "dft", "energy_above_hull_meV_per_atom": 0}, "notes_on_the_results": {"notes": ["By their coarse meshes of k-points, the list's energies can be several meV off.", "Spins are opposed in all of the Mn–Mn pairs at 3.10 Å and in none at 4.38 Å.", "This is the lowest state found from 13 collinear starts. The list's distances and energies, per Mn, are from rougher runs with fewer k-points, on the structure relaxed from parallel spins. With the two compared states relaxed and with the full k-points, this state lies 342 meV per Mn below parallel spins. The list leaves out further states, from −192 up. In the list, the state at 0 is a metal."]}}